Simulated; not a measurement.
{"material": "P6₃/mmc MoS₂(0001) on Pnma GeS(100)", "family": "junctions of semiconductors and insulators", "design": {"substrate": "GeS", "film": "MoS2", "fit": 1}, "method": "One abrupt interface between two stoichiometric slabs in vacuum, at 0 K, with the film strained to the substrate. Each crystal was relaxed beforehand in r²SCAN+rVV10 in VASP. The learned potential PET-MAD ranked its faces and endings, and with D3 chose the arrangement, and but for a ferromagnet set the film's thinning and inner displacements and each slab's far face, which DFT holds as they are. r²SCAN+rVV10 in our DFT code (PAW, 480 eV, dipole correction) relaxed up to 6 Å on each side of the interface, and the same atoms of each slab alone, for up to three pairs of endings. The values are those of the pair with the highest work of separation less what its two cuts cost in the potential. Band edges are those of the unstrained bulk crystals in HSE06, plus any spin–orbit shift from r²SCAN in VASP, lined up by the atoms' potentials in each slab's middle, and followed to the interface along any field there.", "check_against_measurements": {"summary": "The valence offsets were compared with published measurements on 103 pairs, whatever face was measured, and the conduction offsets on 40, many of them derived from measured gaps. They were 0.91 and 0.93 eV off (root mean square). Half of the valence offsets were within 0.38 eV, but 19 missed by over 1 eV, and the worst by 3.9 eV. Sorted afterwards, those with a face that is said to be made neutral by a partly filled plane, or with a warning of a field, did no better than predicting no change, and those with a gap of over 6 eV were about 1.2 eV off. The work and the dipole are unchecked. About a fifth of the library was added after this comparison: most of its magnets, ordered alloys and semimetals, every crystal of over 24 atoms, and those with Pr, Nd or a noble gas.", "properties": {"valence offset": {"bar": "missed, with a mean error in a change of 0.92 eV, against a bar of 0.35 and 1.76 for predicting no change", "least_change_taken_as_resolved": "0.95 eV"}, "conduction offset": {"bar": "missed, with a mean error in a change of 0.70 eV, against a bar of 0.35 and 1.42 for predicting no change", "least_change_taken_as_resolved": "0.95 eV"}}}, "warnings": ["Nothing tests whether the two crystals would react, or whether this interface could be grown. Other faces, endings or oxygen contents can give very different values."], "caution": "Some of these results are doubtful; see the notes after them.", "substrate": {"formula": "GeS", "space_group": "Pnma", "lattice_lengths_A": [10.519, 3.602, 4.409], "face": "(100)", "cells_in_the_ending": 1, "outer_planes_before_relaxing": "GeS, GeS at 2.5 Å", "hse06_gap_eV": 1.69, "spin_orbit_coupling_included": true, "bare_ionisation_energy_eV": 5.16, "bare_electron_affinity_eV": 3.47}, "film": {"formula": "MoS2", "space_group": "P6_3/mmc", "lattice_lengths_A": [3.175, 3.175, 12.402], "face": "(0001)", "cells_in_the_ending": 1, "outer_planes_before_relaxing": "S, Mo at 1.6 Å", "hse06_gap_eV": 1.45, "spin_orbit_coupling_included": true, "bare_ionisation_energy_eV": 5.82, "bare_electron_affinity_eV": 4.37}, "fit": "7 cells of MoS₂(0001) on 4 of GeS(100), with [41-50] along [021], in 63.5 Å² and 164 atoms; the film is strained by +5.0% and −1.0% in the plane and −0.4% along its normal", "values": {"valence_offset_eV": -0.54, "conduction_offset_eV": -0.78, "work_of_separation_J_per_m2": 0.39, "shortest_distance_across_A": 3.33, "interface_dipole_eV": 0.12, "alignment": "staggered (type II), with the lower conduction edge in MoS₂ and the higher valence edge in GeS"}, "standard_errors": {}, "definitions": {"valence_offset_eV": "The film's valence edge less the substrate's.", "conduction_offset_eV": "The film's conduction edge less the substrate's.", "work_of_separation_J_per_m2": "The energy to part the interface into two relaxed slabs, with the film still strained.", "shortest_distance_across_A": "The shortest distance between an atom of the substrate and one of the film.", "interface_dipole_eV": "How far joining raises the film's levels against the substrate's, from where a common vacuum level puts them."}, "search": ["the learned potential PET-MAD, with D3's dispersion, relaxed 32 placings, and has a work of separation of 0.35 J/m² for this one", "GeS ends, before relaxing and in one cell of its face, in GeS, GeS at 2.5 Å", "MoS₂ ends, before relaxing and in one cell of its face, in S, Mo at 1.6 Å"], "other_endings": [], "bonding": "shortest distance across 3.33 Å (S–Ge, the film's atom first); contacts within 1.17 times their covalent radii and 0.7 Å of both atoms' shortest: none", "structure": {"cell_A": [[7.204, 4.409, 0.0], [-7.204, 4.409, 0.0], [0.0, 0.0, 64.0]], "symbols": "Ge S S Ge Ge S S Ge Ge S S Ge Ge S S Ge Ge S S Ge Ge S S Ge Ge S S Ge Ge S S Ge Ge S S Ge Ge S S Ge Ge S S Ge Ge S S Ge Ge S S Ge Ge S S Ge Ge S S Ge Ge S S Ge Ge S S Ge Ge S S Ge Ge S S Ge Ge S S Ge S Mo S S Mo S S Mo S S Mo S S Mo S S Mo S S Mo S S Mo S S Mo S S Mo S S Mo S S Mo S S Mo S S Mo S S Mo S S Mo S S Mo S S Mo S S Mo S S Mo S S Mo S S Mo S S Mo S S Mo S S Mo S S Mo S S Mo S S Mo S", "substrate_atoms": 80, "positions_from_the_learned_potential_A": [[-0.9, 7.06, 7.76], [4.5, 4.25, 8.07], [-0.9, 6.47, 10.1], [-2.7, 4.87, 10.4], [-0.9, 8.24, 13.12], [-2.7, 6.64, 13.42], [-0.9, 4.44, 15.49], [-2.7, 6.03, 15.79], [-0.9, 7.19, 18.38], [4.5, 4.38, 18.68], [-0.9, 6.58, 20.75], [-2.7, 4.99, 21.04], [-0.9, 8.24, 23.64], [-2.7, 6.64, 23.94], [-0.9, 4.44, 26.01], [-2.7, 6.03, 26.3], [-0.87, 7.11, 29.03], [4.53, 4.3, 29.29], [-0.87, 6.52, 31.37], [-2.67, 4.9, 31.67], [2.7, 2.65, 7.76], [0.9, 4.25, 8.07], [2.7, 2.06, 10.1], [-6.3, 4.87, 10.4], [2.7, 3.83, 13.12], [0.9, 2.24, 13.42], [-4.5, 4.44, 15.49], [0.9, 1.63, 15.79], [2.7, 2.78, 18.38], [0.9, 4.38, 18.68], [2.7, 2.17, 20.75], [0.9, 0.58, 21.04], [2.7, 3.83, 23.64], [0.9, 2.24, 23.94], [-4.5, 4.44, 26.01], [0.9, 1.63, 26.3], [2.73, 2.69, 29.04], [0.93, 4.3, 29.31], [2.73, 2.1, 31.39], [-6.27, 4.87, 31.65], [2.7, 7.06, 7.76], [-6.3, 4.25, 8.07], [2.7, 6.47, 10.1], [0.9, 4.87, 10.4], [-4.5, 3.83, 13.12], [0.9, 6.64, 13.42], [2.7, 4.44, 15.49], [0.9, 6.03, 15.79], [-4.5, 2.78, 18.38], [-6.3, 4.38, 18.68], [2.7, 6.58, 20.75], [0.9, 4.99, 21.04], [-4.5, 3.83, 23.64], [0.9, 6.64, 23.94], [2.7, 4.44, 26.01], [0.9, 6.03, 26.3], [2.74, 7.11, 29.02], [-6.27, 4.3, 29.28], [2.74, 6.52, 31.36], [0.94, 4.91, 31.67], [-0.9, 2.65, 7.76], [-2.7, 4.25, 8.07], [-0.9, 2.06, 10.1], [4.51, 4.87, 10.4], [-0.9, 3.83, 13.12], [-2.7, 2.24, 13.42], [6.3, 4.44, 15.49], [4.5, 6.03, 15.79], [-0.9, 2.78, 18.38], [-2.7, 4.38, 18.68], [-0.9, 2.17, 20.75], [4.5, 4.99, 21.04], [-0.9, 3.83, 23.64], [-2.7, 2.24, 23.94], [6.3, 4.44, 26.01], [4.5, 6.03, 26.3], [-0.87, 2.7, 29.04], [-2.67, 4.3, 29.3], [-0.86, 2.1, 31.38], [4.54, 4.89, 31.66], [-1.8, 4.23, 56.24], [-0.44, 5.5, 54.7], [-1.8, 4.22, 53.16], [-0.43, 5.51, 50.11], [-1.8, 4.24, 48.57], [-0.43, 5.51, 47.03], [-1.79, 4.24, 43.93], [-0.43, 5.51, 42.39], [-1.79, 4.24, 40.85], [0.97, 6.7, 37.84], [-0.39, 5.43, 36.3], [0.97, 6.7, 34.76], [-4.88, 3.6, 56.24], [-3.52, 4.87, 54.7], [-4.88, 3.59, 53.16], [-3.52, 4.88, 50.11], [-4.88, 3.61, 48.57], [-3.52, 4.88, 47.03], [-4.88, 3.61, 43.93], [-3.52, 4.88, 42.39], [-4.88, 3.61, 40.85], [-2.12, 6.08, 37.84], [-3.48, 4.8, 36.3], [-2.12, 6.08, 34.77], [3.35, 2.34, 56.24], [4.71, 3.61, 54.7], [3.35, 2.33, 53.16], [4.71, 3.62, 50.11], [3.35, 2.35, 48.57], [4.71, 3.62, 47.03], [3.35, 2.35, 43.93], [4.71, 3.62, 42.39], [3.35, 2.35, 40.85], [6.12, 4.81, 37.84], [4.75, 3.55, 36.3], [6.12, 4.82, 34.76], [-0.77, 7.38, 56.24], [-6.61, 4.24, 54.7], [-0.77, 7.37, 53.16], [-6.61, 4.25, 50.11], [-0.77, 7.39, 48.57], [-6.61, 4.25, 47.03], [-0.77, 7.39, 43.93], [-6.61, 4.25, 42.39], [-0.76, 7.39, 40.85], [-5.2, 5.44, 37.84], [-6.56, 4.17, 36.3], [-5.2, 5.45, 34.77], [0.26, 1.71, 56.24], [1.62, 2.98, 54.7], [0.26, 1.7, 53.16], [1.63, 2.99, 50.11], [0.26, 1.72, 48.57], [1.62, 2.99, 47.03], [0.26, 1.72, 43.93], [1.63, 2.99, 42.39], [0.27, 1.72, 40.85], [3.03, 4.19, 37.85], [1.67, 2.91, 36.31], [3.02, 4.18, 34.76], [1.29, 4.86, 56.24], [2.65, 6.13, 54.7], [1.29, 4.85, 53.16], [2.65, 6.14, 50.11], [1.29, 4.87, 48.57], [2.65, 6.14, 47.03], [1.29, 4.87, 43.93], [2.66, 6.14, 42.39], [1.29, 4.87, 40.85], [-3.14, 2.92, 37.85], [2.7, 6.06, 36.3], [-3.14, 2.92, 34.77], [4.38, 5.49, 56.24], [-1.46, 2.35, 54.7], [4.38, 5.48, 53.16], [-1.46, 2.36, 50.11], [4.38, 5.5, 48.57], [-1.46, 2.36, 47.03], [4.38, 5.5, 43.93], [-1.46, 2.36, 42.39], [4.38, 5.5, 40.85], [-0.06, 3.56, 37.85], [-1.42, 2.28, 36.31], [-0.06, 3.55, 34.77]], "relaxed_positions_A": [[-0.9, 7.06, 7.76], [4.5, 4.25, 8.07], [-0.9, 6.47, 10.1], [-2.7, 4.87, 10.4], [-0.9, 8.24, 13.12], [-2.7, 6.64, 13.42], [-0.9, 4.44, 15.49], [-2.7, 6.03, 15.79], [-0.9, 7.19, 18.38], [4.5, 4.38, 18.68], [-0.9, 6.58, 20.75], [-2.7, 4.99, 21.04], [-0.9, 8.24, 23.64], [-2.7, 6.64, 23.94], [-0.9, 4.44, 26.01], [-2.7, 6.03, 26.3], [-0.88, 7.13, 28.99], [4.52, 4.32, 29.27], [-0.87, 6.54, 31.35], [-2.67, 4.93, 31.63], [2.7, 2.65, 7.76], [0.9, 4.25, 8.07], [2.7, 2.06, 10.1], [-6.3, 4.87, 10.4], [2.7, 3.83, 13.12], [0.9, 2.24, 13.42], [-4.5, 4.44, 15.49], [0.9, 1.63, 15.79], [2.7, 2.78, 18.38], [0.9, 4.38, 18.68], [2.7, 2.17, 20.75], [0.9, 0.58, 21.04], [2.7, 3.83, 23.64], [0.9, 2.24, 23.94], [-4.5, 4.44, 26.01], [0.9, 1.63, 26.3], [2.72, 2.72, 29.01], [0.92, 4.32, 29.28], [2.73, 2.12, 31.37], [-6.28, 4.91, 31.61], [2.7, 7.06, 7.76], [-6.3, 4.25, 8.07], [2.7, 6.47, 10.1], [0.9, 4.87, 10.4], [-4.5, 3.83, 13.12], [0.9, 6.64, 13.42], [2.7, 4.44, 15.49], [0.9, 6.03, 15.79], [-4.5, 2.78, 18.38], [-6.3, 4.38, 18.68], [2.7, 6.58, 20.75], [0.9, 4.99, 21.04], [-4.5, 3.83, 23.64], [0.9, 6.64, 23.94], [2.7, 4.44, 26.01], [0.9, 6.03, 26.3], [2.73, 7.14, 28.99], [-6.28, 4.33, 29.26], [2.73, 6.54, 31.35], [0.94, 4.95, 31.63], [-0.9, 2.65, 7.76], [-2.7, 4.25, 8.07], [-0.9, 2.06, 10.1], [4.51, 4.87, 10.4], [-0.9, 3.83, 13.12], [-2.7, 2.24, 13.42], [6.3, 4.44, 15.49], [4.5, 6.03, 15.79], [-0.9, 2.78, 18.38], [-2.7, 4.38, 18.68], [-0.9, 2.17, 20.75], [4.5, 4.99, 21.04], [-0.9, 3.83, 23.64], [-2.7, 2.24, 23.94], [6.3, 4.44, 26.01], [4.5, 6.03, 26.3], [-0.88, 2.72, 29.01], [-2.67, 4.33, 29.27], [-0.87, 2.12, 31.37], [4.53, 4.93, 31.62], [-1.83, 4.25, 56.28], [-0.47, 5.52, 54.74], [-1.83, 4.25, 53.2], [-0.47, 5.54, 50.14], [-1.83, 4.26, 48.6], [-0.47, 5.54, 47.07], [-1.83, 4.26, 43.97], [-0.47, 5.53, 42.43], [-1.83, 4.26, 40.89], [0.96, 6.69, 37.79], [-0.4, 5.42, 36.25], [0.97, 6.7, 34.71], [-4.92, 3.62, 56.28], [-3.56, 4.89, 54.74], [-4.92, 3.62, 53.2], [-3.55, 4.91, 50.14], [-4.92, 3.63, 48.6], [-3.56, 4.91, 47.07], [-4.92, 3.63, 43.97], [-3.55, 4.9, 42.43], [-4.91, 3.63, 40.89], [-2.12, 6.07, 37.79], [-3.48, 4.79, 36.26], [-2.13, 6.07, 34.72], [3.31, 2.36, 56.28], [4.68, 3.63, 54.74], [3.32, 2.36, 53.2], [4.68, 3.65, 50.14], [3.32, 2.37, 48.6], [4.68, 3.65, 47.07], [3.32, 2.37, 43.97], [4.68, 3.64, 42.43], [3.32, 2.37, 40.89], [6.11, 4.8, 37.79], [4.75, 3.54, 36.25], [6.12, 4.8, 34.72], [-0.8, 7.4, 56.28], [-6.64, 4.26, 54.74], [-0.8, 7.4, 53.2], [-6.64, 4.28, 50.14], [-0.8, 7.41, 48.6], [-6.64, 4.28, 47.07], [-0.8, 7.41, 43.97], [-6.64, 4.27, 42.43], [-0.8, 7.41, 40.89], [-5.21, 5.44, 37.79], [-6.57, 4.16, 36.26], [-5.21, 5.43, 34.73], [0.23, 1.73, 56.28], [1.59, 3.0, 54.74], [0.23, 1.73, 53.2], [1.59, 3.02, 50.14], [0.23, 1.74, 48.6], [1.59, 3.02, 47.07], [0.23, 1.74, 43.97], [1.59, 3.01, 42.43], [0.23, 1.74, 40.89], [3.02, 4.18, 37.79], [1.66, 2.91, 36.25], [3.02, 4.18, 34.71], [1.26, 4.88, 56.28], [2.62, 6.15, 54.74], [1.26, 4.88, 53.2], [2.62, 6.17, 50.14], [1.26, 4.89, 48.6], [2.62, 6.17, 47.07], [1.26, 4.89, 43.97], [2.62, 6.16, 42.43], [1.26, 4.89, 40.89], [-3.15, 2.91, 37.79], [2.69, 6.05, 36.25], [-3.15, 2.91, 34.71], [4.34, 5.51, 56.28], [-1.5, 2.37, 54.74], [4.35, 5.51, 53.2], [-1.5, 2.39, 50.14], [4.35, 5.52, 48.6], [-1.5, 2.39, 47.07], [4.35, 5.52, 43.97], [-1.49, 2.38, 42.43], [4.35, 5.52, 40.89], [-0.07, 3.55, 37.79], [-1.43, 2.27, 36.26], [-0.07, 3.54, 34.72]], "largest_force_eV_per_A": 0.013}, "notes_on_the_results": {"warnings": ["The interface has rearranged, moving an atom of S in MoS₂ by 1.8 Å. The work includes that, and another search could end elsewhere."]}, "run_times": ["structure search with the learned potential PET-MAD and D3 (164 atoms): 269 s on 16 vCPUs (AMD EPYC).", "r²SCAN+rVV10 potentials and edges of a bulk crystal in our DFT code, 2 runs (6 to 8 atoms): 5 to 6 s each on 16 vCPUs (Intel Xeon).", "HSE06 band edges of a bulk crystal in our DFT code, 2 runs (6 to 8 atoms): 6 s each on 16 vCPUs (AMD EPYC).", "r²SCAN+rVV10 relaxation of a slab in our DFT code, 3 runs (80 to 164 atoms): 55 to 605 s each on 16 vCPUs (AMD EPYC, Intel Xeon).", "r²SCAN+rVV10 single point of a slab in our DFT code (164 atoms): 229 s on 60 vCPUs (AMD EPYC).", "r²SCAN+rVV10 single point of a slab in our DFT code, 2 runs (80 to 84 atoms): 57 to 62 s each on 16 vCPUs (AMD EPYC, Intel Xeon)."]}